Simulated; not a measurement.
{"film": "amorphous In–Zn oxide (In:Zn = 1:1)", "defect": "an oxygen vacancy", "series": "Oxygen vacancies in amorphous In–Zn oxide (In:Zn = 1:1), from site to site", "method": "Plane-wave PAW DFT in our DFT code, at the one k-point (¼, ¼, ¼) and at the film's own fixed lattice. r²SCAN found the structures, with the middle of a smooth cutoff at 330 eV in the searches and then at 540 eV. HSE06, DD-PBE0 and HISS are single points at those structures, at 510 eV. DD-PBE0 has 1/ε∞ = 0.248 of exact exchange, by the film's calculated ε∞, and HISS is a double range-separated hybrid. An even number of electrons was relaxed without spin, and then tested for a lower magnetic state in r²SCAN, but in the hybrids only at saddles with a narrow gap. \"HSE06, relaxed\" is no single point, but has each structure converged again in HSE06. At each charge DFT relaxed starting structures about the site, and for a full shell that stayed there a learned potential proposed more. The lowest form at the site was taken, which needn't be the lowest in the cell. Where hops were searched, it then settled, step by step, into any lower minimum that it reaches with its electrons kept, either over less than 0.2 eV or, if that minimum is no hop away, by a way no higher than its lowest hop. Values are for the settled form unless they say otherwise. A vacancy lies at that O site of the perfect film which is left over when all O are matched to those by the least movement, so it can move while trapped electrons stay on some of the same metals. An ionised one often settles at another site, and its main level then includes that move. Annealing, which wasn't done, would let an ionised one find lower sites and the glass close up further about it, and so raise its levels. A hop moves an O or H by over 1.5 Å to another site, or changes what an H is bonded to. It keeps any trapped electrons at every minimum and saddle on its way, and in r²SCAN has a barrier back of at least 0.15 eV. Its barrier is r²SCAN's highest saddle over the start, with no zero-point energy or correction for images. Where it has several, those within 0.1 eV of that one were tested too, and some lower ones, as where its prefactor is large. Its rate adds the waiting time over any of them that lengthens the wait by a quarter or more in some method. An untested one may still be the slowest. A rate is along that one way, and counts no time in any minimum but the start. A hop's end may fall further. A single hop may be undone, so these aren't the activation energies of diffusion. Climbing-image nudged elastic bands (NEBs) ran towards the likeliest neighbouring minima. A saddle was sought at each hump, and any that converged was relaxed down both sides, until saddles, or NEBs with no hump, joined the two ends, or a few rounds had run. The lowest hops found are given, with each sort of end in turn. Rates are from harmonic transition-state theory with quantum modes and no thermal expansion, times Skodje and Truhlar's tunnelling factor for a parabolic barrier. A prefactor is one saddle's rate divided by exp(−barrier/kT), so it includes the zero-point energy, which the barrier leaves out. Every method's rate has r²SCAN's prefactor, in which any other mode within 15 cm⁻¹ of zero counts as 15. The modes are the whole cell's, at the lower cutoff. Structures and charges are r²SCAN's. In, Ga and Zn count as bonded to O within 2.65, 2.35 and 2.5 Å, and to H within 2.45, 2.2 and 2.25. A bond to O is broken or made if it passes that by 0.15 Å on both sides. Coordinates are in Å from the O, the vacant site, the H or the middle of two H.", "film's_making": "The film is modelled by 7 cubic, periodic and stoichiometric cells of 162 atoms, with no surface and no hydrogen of their own. A learned potential cooled each from a melt, at 10 K/ps from 1,900 to 700 K, at no pressure. 5 more of this film's cells were dropped for beginning to crystallise. r²SCAN relaxed the cells to zero pressure, though a cube keeps a shear stress of about 1 GPa, and aged them: it put a vacancy (neutral, and +2) or a proton at each O, or a hydride beside each metal atom, relaxed, undid that and relaxed again, and kept any form that was over 0.04 eV lower with no O–O or metal–metal bond. A wider search can still find lower ones. A sputtered or ALD film isn't made so, and its structure may differ.", "known_errors": "At 34 sites r²SCAN's search was repeated with twice the effort and another seed. Of their 50 lowest barriers, 37 stayed within 0.05 eV. The rest moved by a median of 24%, and three several-fold, mostly as the defect began in another form. At the full cutoff and with opposite finite differences, 12 hops' r²SCAN prefactors moved by 0.08 of a decade (root mean square; 20%), but the harmonic approximation itself wasn't tested. Converged again in cells eight times as large, in r²SCAN at the lower cutoff, 61 barriers moved by 0.10 eV (root mean square; 12% of their mean), and most where the defect rearranges the film widely. Nine more had saddles whose filled level lay over r²SCAN's conduction edge or within 0.3 eV of it, and at least four of those ionised. Even with their electrons kept at the defect, the nine fell by 25% on average (17% in HSE06 at those structures), and two by over 75%. At the same structures, 31 r²SCAN barriers differed in VASP by 0.05 eV (root mean square; 6%). Against the RPA at the same structures, 36 barriers of defects with H were on average 12% lower in r²SCAN, and 7 to 8% in HSE06 and DD-PBE0, while HISS's scattered by 12%. For 24 of bare vacancies, the root mean square difference was 5% in HSE06 and DD-PBE0, 10% in r²SCAN and 14% in HISS. ", "lab_check": "We found no measured barrier or rate that is known to be this defect's, so these values are unchecked. Models of films' anneals and transistors' drift that were built on like calculations have missed their tests against measurements.", "cell": {"atoms": "In36 Zn36 O90", "side_Å": 12.82, "film's_density_g/cm³": 6.32}, "site": "cell 1, site 97 (In2Zn), an O that was chosen at random, apart from its cell's others", "charges": [{"charge": "+2", "start": {"vacant_O_site_in_the_perfect_film,_which_isn't_the_chosen_one": {"its_metals_(and_how_many_O_each_has)": "Zn at 1.97 Å (4 O), Zn at 2.03 Å (4 O), In at 2.20 Å (6 O), In at 2.28 Å (5 O)", "Bader_charge_e": -1.28, "electron's_potential_energy_over_the_mean_at_O_eV": 0.12}}, "search": "19 relaxations at neighbouring places, 34 NEBs and 38 saddles, after pooling with another search in this cell", "hops": [{"hop": "the vacancy moves", "saddles_on_the_way": 3, "at_the_highest": "a rearrangement on the way", "film's_change": {"furthest_move": "O by 2.30 Å", "move_over_0.5_Å": "5 O, 2 Zn and 1 In", "bonds_broken": "2 In–O and 5 Zn–O", "bonds_made": "3 In–O and 3 Zn–O"}, "saddle": {"its_unstable_mode_moves_most": "O", "moving_O's_metals": "Zn at 1.90 Å (4 O), In at 2.06 Å (5 O), In at 2.44 Å (6 O)", "atoms_within_3.5_Å_of_the_moving_O_xyz": "O 0.00 0.00 0.00; Zn -1.33 -0.69 -1.18; In -0.07 -0.91 1.85; In 1.80 1.48 0.73; Zn 2.20 -1.29 -0.28; O 2.11 -0.47 1.58; In -0.96 2.43 -1.25; O 0.60 2.92 -0.05; O -2.27 0.93 -1.82; O 2.99 0.42 -0.83; O -2.53 -2.03 -0.35; O -0.87 -1.37 -3.01; O 0.32 1.92 -2.83; O 1.45 -3.07 -0.68", "imaginary_wavenumber_cm⁻¹": 76}, "end": {"metals_about_the_emptied_site": "In2Zn2"}, "end_over_the_start_eV": {"r²SCAN": 0.28, "HSE06": 0.3, "DD-PBE0": 0.3, "HISS": 0.28, "HSE06, relaxed": 0.27}, "barrier_eV": {"r²SCAN": 0.45, "HSE06": 0.52, "DD-PBE0": 0.52, "HISS": 0.57, "HSE06, relaxed": 0.52}, "barrier's_range_across_methods": {"eV": 0.12, "percent_of_their_mean": 23}, "zero-point_change_eV": -0.01, "other_saddles_that_slow_it": [{"over_r²SCAN's_highest_eV": {"r²SCAN": -0.01, "HSE06": -0.06, "DD-PBE0": -0.06, "HISS": -0.11}, "imaginary_wavenumber_cm⁻¹": 61, "zero-point_change_eV": 0.0, "prefactor_THz": {"100 °C": 3.2, "250 °C": 3.4, "400 °C": 3.6}}], "rates": {"100 °C": {"prefactor_THz": 5.2, "log10_of_the_rate_per_second": {"r²SCAN": 6.3, "HSE06": 5.5, "DD-PBE0": 5.6, "HISS": 5.0, "HSE06, relaxed": 5.6}, "range_in_decades": 1.3}, "250 °C": {"prefactor_THz": 5.3, "log10_of_the_rate_per_second": {"r²SCAN": 8.1, "HSE06": 7.5, "DD-PBE0": 7.6, "HISS": 7.2, "HSE06, relaxed": 7.5}, "range_in_decades": 0.9}, "400 °C": {"prefactor_THz": 5.3, "log10_of_the_rate_per_second": {"r²SCAN": 9.0, "HSE06": 8.6, "DD-PBE0": 8.6, "HISS": 8.4, "HSE06, relaxed": 8.6}, "range_in_decades": 0.6}}, "notes": ["Its rates count the other saddle given too, while the barrier and the prefactor beside them are those of r²SCAN's highest alone. A height over it is from single points at both saddles, as the search left them, with spin tested only at a narrow gap. Relaxed HSE06 takes HSE06's."]}, {"hop": "the vacancy moves", "saddles_on_the_way": 2, "film's_change": {"furthest_move": "O by 2.11 Å", "move_over_0.5_Å": "5 O, 2 In and 2 Zn", "bonds_broken": "2 In–O and 7 Zn–O", "bonds_made": "4 In–O and 2 Zn–O"}, "saddle": {"its_unstable_mode_moves_most": "O", "moving_O's_metals": "Zn at 1.90 Å (3 O), In at 2.05 Å (5 O), Zn at 2.27 Å (5 O), In at 2.43 Å (5 O)", "atoms_within_3.5_Å_of_the_moving_O_xyz": "O 0.00 0.00 0.00; Zn -1.27 -0.49 1.32; In -0.79 0.65 -1.77; Zn 0.71 1.89 1.05; In 2.21 -0.83 0.55; O 2.32 1.18 0.30; O -0.59 0.85 2.50; O -2.48 -0.66 -1.73; O 1.71 -1.28 2.51; O 2.38 -2.11 -1.11; O 0.21 2.46 -2.39", "imaginary_wavenumber_cm⁻¹": 64}, "end": {"metals_about_the_emptied_site": "In2Zn3"}, "end_over_the_start_eV": {"r²SCAN": 0.52, "HSE06": 0.49, "DD-PBE0": 0.49, "HISS": 0.55, "HSE06, relaxed": 0.48}, "barrier_eV": {"r²SCAN": 0.75, "HSE06": 0.77, "DD-PBE0": 0.76, "HISS": 0.77, "HSE06, relaxed": 0.77}, "barrier's_range_across_methods": {"eV": 0.03, "percent_of_their_mean": 4}, "zero-point_change_eV": -0.01, "rates": {"100 °C": {"prefactor_THz": 15.0, "log10_of_the_rate_per_second": {"r²SCAN": 3.1, "HSE06": 2.8, "DD-PBE0": 2.9, "HISS": 2.7, "HSE06, relaxed": 2.8}, "range_in_decades": 0.4}, "250 °C": {"prefactor_THz": 16.0, "log10_of_the_rate_per_second": {"r²SCAN": 6.0, "HSE06": 5.8, "DD-PBE0": 5.8, "HISS": 5.7, "HSE06, relaxed": 5.8}, "range_in_decades": 0.3}, "400 °C": {"prefactor_THz": 16.0, "log10_of_the_rate_per_second": {"r²SCAN": 7.6, "HSE06": 7.5, "DD-PBE0": 7.5, "HISS": 7.4, "HSE06, relaxed": 7.5}, "range_in_decades": 0.2}}}, {"hop": "the vacancy moves", "saddles_on_the_way": 3, "film's_change": {"furthest_move": "O by 3.05 Å", "move_over_0.5_Å": "5 O, 6 Zn and 2 In", "bonds_broken": "5 In–O and 6 Zn–O", "bonds_made": "6 In–O and 5 Zn–O"}, "saddle": {"its_unstable_mode_moves_most": "O", "moving_O's_metals": "Zn at 1.94 Å (4 O), In at 2.23 Å (5 O), In at 2.27 Å (6 O), Zn at 2.46 Å (4 O)", "atoms_within_3.5_Å_of_the_moving_O_xyz": "O 0.00 0.00 0.00; Zn 1.38 -1.37 -0.05; In -1.71 -1.14 -0.89; In -0.28 2.07 -0.90; Zn -0.61 1.20 2.06; O -2.11 0.99 -1.07; O 1.13 -2.19 1.72; O -0.46 2.89 1.04; O -2.15 0.15 2.28; O 3.16 -0.49 -0.08; O 0.81 1.61 -2.69; O 1.16 -2.72 -1.43; Zn 1.19 -0.18 -3.22", "imaginary_wavenumber_cm⁻¹": 66}, "end": {"metals_about_the_emptied_site": "Zn3"}, "end_over_the_start_eV": {"r²SCAN": 0.17, "HSE06": 0.26, "DD-PBE0": 0.25, "HISS": 0.35}, "barrier_eV": {"r²SCAN": 1.11, "HSE06": 1.27, "DD-PBE0": 1.27, "HISS": 1.43, "HSE06, relaxed": 1.25}, "barrier's_range_across_methods": {"eV": 0.32, "percent_of_their_mean": 25}, "zero-point_change_eV": -0.05, "rates": {"100 °C": {"prefactor_THz": 160.0, "log10_of_the_rate_per_second": {"r²SCAN": -0.7, "HSE06": -3.0, "DD-PBE0": -2.9, "HISS": -5.0, "HSE06, relaxed": -2.7}, "range_in_decades": 4.3}, "250 °C": {"prefactor_THz": 140.0, "log10_of_the_rate_per_second": {"r²SCAN": 3.5, "HSE06": 1.9, "DD-PBE0": 2.0, "HISS": 0.4, "HSE06, relaxed": 2.1}, "range_in_decades": 3.1}, "400 °C": {"prefactor_THz": 130.0, "log10_of_the_rate_per_second": {"r²SCAN": 5.8, "HSE06": 4.6, "DD-PBE0": 4.6, "HISS": 3.5, "HSE06, relaxed": 4.7}, "range_in_decades": 2.4}}, "notes": ["At the end, relaxing in HSE06 led to another structure, with a move of 0.8 Å, so that has no value."]}, {"hop": "the vacancy moves", "saddles_on_the_way": 2, "film's_change": {"furthest_move": "O by 2.99 Å", "move_over_0.5_Å": "3 O, 1 Zn and 2 In", "bonds_broken": "4 In–O and 4 Zn–O", "bonds_made": "6 In–O and 3 Zn–O"}, "saddle": {"its_unstable_mode_moves_most": "O", "moving_O's_metals": "Zn at 1.98 Å (4 O), In at 2.12 Å (5 O), In at 2.18 Å (6 O)", "atoms_within_3.5_Å_of_the_moving_O_xyz": "O 0.00 0.00 0.00; Zn -0.73 0.84 1.64; In 0.84 -0.16 -1.94; In -1.84 -1.15 -0.23; In 2.23 1.38 0.85; O 1.98 1.50 -1.20; Zn -0.17 2.72 -0.57; O 0.28 2.51 1.20; O -1.04 -1.43 -2.25; O -1.07 -2.37 1.32; O -2.49 0.02 1.60; In 0.87 -2.83 1.76", "imaginary_wavenumber_cm⁻¹": 83}, "end": {"metals_about_the_emptied_site": "In3Zn"}, "end_over_the_start_eV": {"r²SCAN": 0.66, "HSE06": 0.71, "DD-PBE0": 0.71, "HISS": 0.86, "HSE06, relaxed": 0.69}, "barrier_eV": {"r²SCAN": 1.17, "HSE06": 1.2, "DD-PBE0": 1.21, "HISS": 1.3, "HSE06, relaxed": 1.2}, "barrier's_range_across_methods": {"eV": 0.14, "percent_of_their_mean": 11}, "zero-point_change_eV": -0.01, "rates": {"100 °C": {"prefactor_THz": 2.7, "log10_of_the_rate_per_second": {"r²SCAN": -3.3, "HSE06": -3.8, "DD-PBE0": -3.9, "HISS": -5.2, "HSE06, relaxed": -3.8}, "range_in_decades": 1.9}, "250 °C": {"prefactor_THz": 2.6, "log10_of_the_rate_per_second": {"r²SCAN": 1.2, "HSE06": 0.8, "DD-PBE0": 0.8, "HISS": -0.1, "HSE06, relaxed": 0.8}, "range_in_decades": 1.3}, "400 °C": {"prefactor_THz": 2.6, "log10_of_the_rate_per_second": {"r²SCAN": 3.7, "HSE06": 3.4, "DD-PBE0": 3.4, "HISS": 2.7, "HSE06, relaxed": 3.4}, "range_in_decades": 1.0}}}]}, {"charge": "0", "start": {"vacant_O_site_in_the_perfect_film": {"its_metals_(and_how_many_O_each_has)": "Zn at 1.95 Å (4 O), In at 2.05 Å (5 O), In at 2.11 Å (6 O)", "Bader_charge_e": -1.28, "electron's_potential_energy_over_the_mean_at_O_eV": 0.05}, "trapped_electrons": {"of_the_highest_filled_level": "In with 4 O has 20% (and gains 0.71 e), Zn with 3 O has 12% (and gains 0.32 e), In with 5 O has 5% (and gains 0.17 e)", "closest_of_those_metals": "In–Zn at 2.83 Å, against 3.45 in the perfect film"}}, "search": "13 relaxations at neighbouring places, 16 NEBs and 15 saddles", "ionising": "It can give electrons to the conduction band. In r²SCAN the lowest such way found has its top 0.37 eV over the start. That is only an upper bound, and has no rate, since the band lies well over its true edge at this k-point. That way is lower than any hop that was found at this charge, so in r²SCAN it would probably ionise first.", "hops": [{"hop": "the vacancy moves", "saddles_on_the_way": 1, "film's_change": {"furthest_move": "O by 2.83 Å", "move_over_0.5_Å": "3 O", "bonds_broken": "4 In–O and 1 Zn–O", "bonds_made": "2 In–O and 3 Zn–O"}, "saddle": {"its_unstable_mode_moves_most": "O", "moving_O's_metals": "In at 1.99 Å (5 O), In at 2.03 Å (5 O)", "atoms_within_3.5_Å_of_the_moving_O_xyz": "O 0.00 0.00 0.00; In 0.99 1.00 1.40; In -0.67 -0.48 -1.85; Zn -1.68 2.12 -0.15; O -2.47 0.57 -1.05; In -0.33 -2.08 1.88; O 1.08 -1.54 -2.12; O -1.08 2.06 1.63; Zn -1.76 0.30 2.30; O 2.75 -0.33 1.64", "imaginary_wavenumber_cm⁻¹": 164}, "end": {"trapped_electrons": {"of_the_highest_filled_level": "In with 5 O has 14% (and gains 0.45 e), In with 5 O has 14% (and gains 0.47 e), In with 4 O has 7% (and gains 0.22 e)", "closest_of_those_metals": "In–In at 3.27 Å, against 3.59 in the perfect film"}, "metals_about_the_emptied_site": "In3Zn"}, "end_over_the_start_eV": {"r²SCAN": 0.43, "HSE06": 0.57, "DD-PBE0": 0.58, "HISS": 0.75, "HSE06, relaxed": 0.49}, "barrier_eV": {"r²SCAN": 1.85, "HSE06": 1.95, "DD-PBE0": 1.96, "HISS": 2.11, "HSE06, relaxed": 1.94}, "barrier's_range_across_methods": {"eV": 0.26, "percent_of_their_mean": 13}, "zero-point_change_eV": -0.02, "rates": {"100 °C": {"prefactor_THz": 66.0, "log10_of_the_rate_per_second": {"HSE06": -12.5, "DD-PBE0": -12.6, "HISS": -14.7, "HSE06, relaxed": -12.4}, "range_in_decades": 2.2}, "250 °C": {"prefactor_THz": 68.0, "log10_of_the_rate_per_second": {"HSE06": -4.9, "DD-PBE0": -5.0, "HISS": -6.5, "HSE06, relaxed": -4.9}, "range_in_decades": 1.6}, "400 °C": {"prefactor_THz": 69.0, "log10_of_the_rate_per_second": {"HSE06": -0.7, "DD-PBE0": -0.8, "HISS": -1.9, "HSE06, relaxed": -0.7}, "range_in_decades": 1.2}}, "notes": ["At the saddle, in r²SCAN, the highest filled level lies over the conduction edge or within 0.3 eV of it, so in a larger cell the band may take its electrons.", "At the end, in r²SCAN, the highest filled level lies over the conduction edge or within 0.3 eV of it, so in a larger cell the band may take its electrons."]}]}], "note_on_the_runs": "A run of rough relaxations has up to four, with the time of all and the steps of the longest.", "run_times": ["rough r²SCAN relaxations of a search, in our DFT code, 10 runs (161 atoms): 65 to 596 s each on 8 vCPUs (AMD EPYC).", "rough r²SCAN bands, with their saddles and descents, in our DFT code, 50 runs (161 atoms): 186 to 1,326 s each on 8 vCPUs (AMD EPYC, Intel Xeon).", "a rough r²SCAN saddle and its descents, in our DFT code, 2 runs (161 atoms): 420 to 535 s each on 4 vCPUs (AMD EPYC 9755, Intel Xeon).", "r²SCAN saddle search and single point, in our DFT code, 6 runs (161 atoms): 259 to 409 s each on 8 vCPUs (AMD EPYC, AMD EPYC 9755).", "single points in HSE06, DD-PBE0, HISS, with the search for lower states, in our DFT code, 2 runs (161 atoms): 36 to 37 s each on one H100.", "HSE06 saddle search and single point, in our DFT code (161 atoms): 28 s on one H100.", "r²SCAN relaxation and single point, in our DFT code, 5 runs (161 atoms): 214 to 374 s each on 8 vCPUs (AMD EPYC, AMD EPYC 9755).", "HSE06 relaxation and single point, in our DFT code (161 atoms): 20 s on one H100.", "the whole cell's rough r²SCAN force constants, by finite differences, in our DFT code, 5 runs (161 atoms): 145 to 178 s each on one H200.", "the whole cell's rough r²SCAN force constants, by finite differences, in our DFT code, 3 runs (161 atoms): 164 to 205 s each on one H100.", "single points in HSE06, DD-PBE0, HISS, with the search for lower states, in our DFT code, 8 runs (161 atoms): 34 to 91 s each on one H200.", "HSE06 saddle search and single point, in our DFT code, 4 runs (161 atoms): 25 to 47 s each on one H200.", "HSE06 relaxation and single point, in our DFT code, 4 runs (161 atoms): 19 to 21 s each on one H200.", "single points in r²SCAN, HSE06, DD-PBE0, HISS, with the search for lower states, in our DFT code, 2 runs (161 atoms): 37 s each on one H100."]}